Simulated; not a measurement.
{"material": "I-42d CuGaSe₂(110) on P-4m2 InGaSb₂(100) [zincblende (110)]", "family": "junctions of semiconductors and insulators", "design": {"substrate": "InGaSb2", "film": "CuGaSe2", "fit": 1}, "method": "One abrupt interface between two stoichiometric slabs in vacuum, at 0 K, with the film strained to the substrate. Indices are on the axes of each space group's standard setting. Each crystal was relaxed beforehand in r²SCAN+rVV10 in VASP. The learned potential PET-MAD ranked its faces and endings, and with D3 chose the arrangement, and but for magnetic metals and some other magnets set the film's thinning and inner displacements and each slab's far face, which DFT holds as they are. r²SCAN+rVV10 in our DFT code (PAW, 480 eV, dipole correction) relaxed up to 6 Å on each side of the interface, and the same atoms of each slab alone, for up to three pairs of endings. The values are those of the pair with the highest work of separation less the cost of its two cuts, which is the potential's less what the bare slabs gain in DFT. Band edges are those of the unstrained bulk crystals in HSE06, plus any spin–orbit shift from r²SCAN in VASP, lined up by the atoms' potentials in each slab's middle, and followed to the interface along any field there.", "check_against_measurements": {"summary": "The valence offsets were compared with published measurements on 103 pairs, whatever face was measured, and the conduction offsets on 40, many of them derived from measured gaps. They were 0.91 and 0.93 eV off (root mean square). Half of the valence offsets were within 0.38 eV, but 19 missed by over 1 eV, and the worst by 3.9 eV. Sorted afterwards, those with a face that is said to be made neutral by a partly filled plane, or with a warning of a field, did no better than predicting no change, and those with a gap of over 6 eV were about 1.2 eV off. The work and the dipole are unchecked. About a fifth of the library was added after this comparison: most of its magnets, ordered alloys and semimetals, every crystal of over 24 atoms, and those with Pr, Nd or a noble gas.", "properties": {"valence offset": {"bar": "missed, with a mean error in a change of 0.92 eV, against a bar of 0.35 and 1.76 for predicting no change", "least_change_taken_as_resolved": "0.95 eV"}, "conduction offset": {"bar": "missed, with a mean error in a change of 0.70 eV, against a bar of 0.35 and 1.42 for predicting no change", "least_change_taken_as_resolved": "0.95 eV"}}}, "known_limit": "Our DFT code often warns that a k-mesh, which is shifted off Γ, lacks the crystal's symmetry. For 107 bulk crystals with that warning, the HSE06 gaps were within 0.1 eV of VASP's. Its effect on the slabs is untested.", "warnings": ["Under this face, InGaSb₂'s ordered cell has planes with unlike shares of In and Ga, where a random alloy's are alike. So its bare levels and the values belong to this ordering and ending, and needn't be the alloy's.", "InGaSb₂ is a small ordered cell, which stands for a crystal whose mixed atoms are usually disordered. Its gap and band edges may differ from a random one's by a few tenths of an eV.", "Nothing tests how far the two crystals would react in time, or whether this interface could be grown. Other faces, endings or oxygen contents can give very different values."], "caution": "Some of these results are doubtful; see the notes after them.", "substrate": {"formula": "InGaSb2", "space_group": "P-4m2", "lattice_lengths_A": [4.445, 4.445, 6.388], "face": "(100)", "cells_in_the_ending": 1, "outer_planes_before_relaxing": "InSb, GaSb at 2.2 Å", "on_the_relaxed_bare_face": "each element's outermost atom lies at a depth of 0.0 Å for Sb, 0.7 Å for In and 2.4 Å for Ga", "hse06_gap_eV": 0.11, "r2scan_rvv10_gap_without_spin_orbit_coupling_eV": 0.06, "spin_orbit_coupling_included": true, "bare_ionisation_energy_eV": 4.44, "bare_electron_affinity_eV": 4.33}, "film": {"formula": "CuGaSe2", "space_group": "I-42d", "lattice_lengths_A": [5.594, 5.594, 11.04], "face": "(110)", "cells_in_the_ending": 1, "outer_planes_before_relaxing": "CuGaSe₂, CuGaSe₂ at 2.0 Å", "on_the_relaxed_bare_face": "each element's outermost atom lies at a depth of 0.0 Å for Se, 1.0 Å for Ga and 1.0 Å for Cu", "note": "The lattice lengths are the unstrained crystal's, and the bare levels the strained film's.", "hse06_gap_eV": 1.36, "r2scan_rvv10_gap_without_spin_orbit_coupling_eV": 0.59, "spin_orbit_coupling_included": true, "bare_ionisation_energy_eV": 5.59, "bare_electron_affinity_eV": 4.23}, "fit": "2 cells of CuGaSe₂(110) on 3 of InGaSb₂(100), with [1-10] along [011], in 85.2 Å² and 156 atoms; the film is strained by −0.4% and −2.1% in the plane and +1.0% along its normal", "values": {"valence_offset_eV": -0.9, "conduction_offset_eV": 0.35, "work_of_separation_J_per_m2": 0.46, "shortest_distance_across_A": 2.56, "interface_dipole_eV": 0.25, "alignment": "straddling (type I), with the lower conduction edge in InGaSb₂ and the higher valence edge in InGaSb₂"}, "standard_errors": {}, "definitions": {"valence_offset_eV": "The film's valence edge less the substrate's.", "conduction_offset_eV": "The film's conduction edge less the substrate's.", "work_of_separation_J_per_m2": "The energy to part the interface into two relaxed slabs, with the film still strained.", "shortest_distance_across_A": "The shortest distance between an atom of the substrate and one of the film.", "interface_dipole_eV": "How far joining raises the film's levels against the substrate's, from where a common vacuum level puts them."}, "search": ["the learned potential PET-MAD, with D3's dispersion, relaxed 32 placings of 2 pairs of endings, and has a work of separation of 0.47 J/m² for this one", "InGaSb₂ ends, before relaxing and in one cell of its face, in InSb, GaSb at 2.2 Å", "CuGaSe₂ ends, before relaxing and in one cell of its face, in CuGaSe₂, CuGaSe₂ at 2.0 Å", "InGaSb₂'s indices are on its ordered cell's axes, and its (100) is the (110) face of its parent zincblende"], "other_endings": ["in the same DFT with InGaSb₂ ending in GaSb, InSb at 2.2 Å, which ranks 0.04 J/m² behind: valence offset −0.88 eV, conduction offset +0.37 eV, dipole +0.12 eV and work of separation 0.42 J/m², with a bare ionisation energy of 4.59 eV for InGaSb₂ and Cu–Ga nearest across (its joined cell's furthest atom, of Ga, moved 0.77 Å)"], "bonding": "shortest distance across 2.56 Å (Cu–In, the film's atom first); contacts within 1.17 times their covalent radii and 0.7 Å of both atoms' shortest: Cu–In 2.3 per nm² at 2.56–2.79 Å, Ga–Sb 2.3 per nm² at 2.64–2.68 Å, Se–Sb 1.2 per nm² at 2.68 Å, Se–In 2.3 per nm² at 2.73–2.91 Å", "structure": {"cell_A": [[4.445, 6.388, 0.0], [-8.889, 6.388, 0.0], [0.0, 0.0, 60.48]], "symbols": "Ga Sb In Sb Ga Sb In Sb Ga Sb In Sb Ga Sb In Sb Ga Sb In Sb Ga Sb In Sb Ga Sb In Sb Ga Sb In Sb Ga Sb In Sb Ga Sb In Sb Ga Sb In Sb Ga Sb In Sb Ga Sb In Sb Ga Sb In Sb Ga Sb In Sb Se Cu Ga Se Se Cu Ga Se Se Cu Ga Se Se Cu Ga Se Se Cu Ga Se Se Cu Ga Se Se Cu Ga Se Se Cu Ga Se Se Cu Ga Se Se Cu Ga Se Se Cu Ga Se Se Cu Ga Se Se Cu Ga Se Se Cu Ga Se Se Cu Ga Se Se Cu Ga Se Se Cu Ga Se Se Cu Ga Se Se Cu Ga Se Se Cu Ga Se Se Cu Ga Se Se Cu Ga Se Se Cu Ga Se Se Cu Ga Se", "substrate_atoms": 60, "positions_from_the_learned_potential_A": [[-2.23, 9.15, 8.64], [-4.45, 7.95, 7.78], [-4.44, 6.47, 10.22], [-2.22, 11.12, 10.38], [-2.22, 9.58, 12.54], [-4.44, 8.1, 12.54], [-4.44, 6.39, 14.77], [-2.22, 11.07, 14.77], [-2.22, 9.58, 16.99], [-4.44, 8.1, 16.99], [-4.44, 6.39, 19.21], [-2.22, 11.07, 19.21], [-2.22, 9.58, 21.43], [-4.44, 8.1, 21.43], [-4.48, 6.36, 23.62], [-2.24, 11.04, 23.67], [-2.12, 9.43, 25.81], [-4.46, 8.16, 25.76], [-4.76, 6.44, 27.9], [-2.62, 11.29, 27.61], [-6.67, 9.15, 8.64], [-0.0, 1.56, 7.78], [0.0, 0.08, 10.22], [2.22, 4.74, 10.38], [2.22, 3.19, 12.54], [0.0, 1.71, 12.54], [0.0, 0.0, 14.77], [2.22, 4.68, 14.77], [2.22, 3.19, 16.99], [0.0, 1.71, 16.99], [0.0, 0.0, 19.21], [2.22, 4.68, 19.21], [2.22, 3.19, 21.43], [0.0, 1.71, 21.43], [0.02, 0.08, 23.75], [2.23, 4.77, 23.58], [2.26, 3.3, 25.75], [0.0, 1.87, 25.96], [0.03, 0.78, 28.62], [2.69, 4.87, 27.86], [-2.23, 2.76, 8.64], [-0.0, 7.95, 7.78], [0.0, 6.47, 10.22], [-2.22, 4.74, 10.38], [-2.22, 3.19, 12.54], [-0.0, 8.1, 12.54], [-0.0, 6.39, 14.77], [-2.22, 4.68, 14.77], [-2.22, 3.19, 16.99], [-0.0, 8.1, 16.99], [-0.0, 6.39, 19.21], [-2.22, 4.68, 19.21], [-2.22, 3.19, 21.43], [-0.0, 8.1, 21.43], [-0.03, 6.42, 23.7], [-2.25, 4.69, 23.61], [-2.33, 3.14, 25.75], [0.03, 7.91, 26.09], [0.04, 5.75, 28.17], [-2.58, 4.74, 27.88], [0.62, 1.08, 52.33], [-3.66, 6.43, 51.71], [-1.25, 9.75, 51.73], [-3.86, 4.34, 52.7], [1.61, 7.62, 50.28], [-3.1, 3.69, 50.53], [-7.27, 6.68, 50.31], [-0.69, 4.27, 50.28], [-3.95, 4.35, 48.35], [-1.75, 9.92, 48.32], [-3.96, 6.77, 48.31], [0.54, 1.15, 48.3], [-0.59, 4.36, 46.33], [-7.31, 6.75, 46.32], [-2.85, 3.56, 46.32], [1.61, 7.53, 46.31], [0.5, 1.14, 44.34], [-3.97, 6.75, 44.32], [-1.74, 9.94, 44.32], [-3.92, 4.36, 44.31], [1.63, 7.56, 42.34], [-2.86, 3.56, 42.32], [-7.29, 6.75, 42.33], [-0.61, 4.34, 42.31], [-3.95, 4.34, 40.34], [-1.75, 9.94, 40.33], [-3.96, 6.75, 40.32], [0.52, 1.17, 40.31], [-0.59, 4.36, 38.34], [-7.31, 6.75, 38.33], [-2.85, 3.56, 38.33], [1.61, 7.53, 38.32], [0.5, 1.14, 36.35], [-3.97, 6.75, 36.33], [-1.74, 9.94, 36.33], [-3.92, 4.36, 36.32], [1.61, 7.58, 34.35], [-2.94, 3.58, 34.26], [-7.27, 6.72, 34.38], [-0.67, 4.36, 34.38], [-3.91, 4.36, 32.2], [-1.7, 9.99, 32.29], [-3.98, 6.75, 32.27], [0.53, 1.2, 32.44], [-0.24, 4.07, 30.52], [-0.3, 6.38, 30.86], [-2.57, 3.65, 30.28], [1.66, 7.6, 30.31], [-1.6, 7.47, 52.33], [3.01, 6.43, 51.71], [0.97, 3.36, 51.73], [2.81, 4.34, 52.7], [-5.05, 7.62, 50.28], [-5.32, 10.08, 50.53], [-0.6, 6.68, 50.31], [-2.91, 10.66, 50.28], [2.72, 4.35, 48.35], [0.47, 3.53, 48.32], [2.71, 6.77, 48.31], [-1.69, 7.53, 48.3], [-2.81, 10.75, 46.33], [-0.64, 6.75, 46.32], [-5.07, 9.94, 46.32], [-5.06, 7.53, 46.31], [-1.73, 7.53, 44.34], [2.69, 6.75, 44.32], [0.48, 3.56, 44.32], [2.74, 4.36, 44.31], [-5.03, 7.56, 42.34], [-5.08, 9.94, 42.32], [-0.63, 6.75, 42.33], [-2.84, 10.73, 42.31], [2.72, 4.34, 40.34], [0.47, 3.55, 40.33], [2.71, 6.75, 40.32], [-1.7, 7.56, 40.31], [-2.81, 10.75, 38.34], [-0.64, 6.75, 38.33], [-5.07, 9.94, 38.33], [-5.06, 7.53, 38.32], [-1.73, 7.53, 36.35], [2.69, 6.75, 36.33], [0.48, 3.56, 36.33], [2.74, 4.36, 36.32], [-5.02, 7.54, 34.32], [-5.05, 9.91, 34.38], [-0.64, 6.77, 34.34], [-2.8, 10.71, 34.29], [2.9, 4.37, 32.33], [0.69, 3.6, 32.63], [2.71, 6.77, 32.35], [-1.71, 7.59, 32.31], [-2.83, 10.52, 30.17], [-7.38, 6.48, 30.62], [-5.26, 10.08, 30.07], [-5.24, 7.57, 30.32]], "relaxed_positions_A": [[-2.23, 9.15, 8.64], [-4.45, 7.95, 7.78], [-4.44, 6.47, 10.22], [-2.22, 11.12, 10.38], [-2.22, 9.58, 12.54], [-4.44, 8.1, 12.54], [-4.44, 6.39, 14.77], [-2.22, 11.07, 14.77], [-2.22, 9.58, 16.99], [-4.44, 8.1, 16.99], [-4.44, 6.39, 19.21], [-2.22, 11.07, 19.21], [-2.22, 9.58, 21.43], [-4.44, 8.1, 21.43], [-4.49, 6.36, 23.63], [-2.25, 11.03, 23.68], [-2.11, 9.44, 25.85], [-4.46, 8.18, 25.76], [-4.7, 6.44, 27.89], [-2.59, 11.34, 27.62], [-6.67, 9.15, 8.64], [-0.0, 1.56, 7.78], [0.0, 0.08, 10.22], [2.22, 4.74, 10.38], [2.22, 3.19, 12.54], [0.0, 1.71, 12.54], [0.0, 0.0, 14.77], [2.22, 4.68, 14.77], [2.22, 3.19, 16.99], [0.0, 1.71, 16.99], [0.0, 0.0, 19.21], [2.22, 4.68, 19.21], [2.22, 3.19, 21.43], [0.0, 1.71, 21.43], [0.02, 0.07, 23.74], [2.23, 4.76, 23.58], [2.23, 3.29, 25.76], [-0.0, 1.83, 25.95], [0.01, 0.81, 28.64], [2.68, 4.88, 27.85], [-2.23, 2.76, 8.64], [-0.0, 7.95, 7.78], [0.0, 6.47, 10.22], [-2.22, 4.74, 10.38], [-2.22, 3.19, 12.54], [0.0, 8.1, 12.54], [0.0, 6.39, 14.77], [-2.22, 4.68, 14.77], [-2.22, 3.19, 16.99], [0.0, 8.1, 16.99], [0.0, 6.39, 19.21], [-2.22, 4.68, 19.21], [-2.22, 3.19, 21.43], [0.0, 8.1, 21.43], [-0.03, 6.41, 23.7], [-2.26, 4.69, 23.61], [-2.32, 3.11, 25.72], [0.02, 7.89, 26.09], [0.05, 5.76, 28.17], [-2.56, 4.71, 27.86], [0.63, 1.09, 52.34], [-3.65, 6.44, 51.72], [-1.24, 9.76, 51.74], [-3.85, 4.35, 52.7], [1.62, 7.63, 50.29], [-3.09, 3.7, 50.53], [-7.26, 6.68, 50.32], [-0.68, 4.28, 50.29], [-3.94, 4.36, 48.36], [-1.74, 9.93, 48.32], [-3.95, 6.78, 48.32], [0.55, 1.15, 48.31], [-0.58, 4.37, 46.34], [-7.3, 6.76, 46.32], [-2.84, 3.56, 46.33], [1.62, 7.54, 46.31], [0.51, 1.15, 44.34], [-3.96, 6.75, 44.33], [-1.73, 9.95, 44.33], [-3.91, 4.37, 44.32], [1.64, 7.57, 42.35], [-2.85, 3.56, 42.33], [-7.28, 6.76, 42.34], [-0.6, 4.34, 42.32], [-3.94, 4.35, 40.35], [-1.74, 9.95, 40.33], [-3.95, 6.76, 40.33], [0.53, 1.18, 40.32], [-0.58, 4.37, 38.35], [-7.3, 6.76, 38.33], [-2.84, 3.56, 38.34], [1.62, 7.54, 38.32], [0.51, 1.15, 36.35], [-3.96, 6.75, 36.34], [-1.73, 9.95, 36.34], [-3.91, 4.37, 36.33], [1.63, 7.58, 34.36], [-2.91, 3.58, 34.27], [-7.27, 6.72, 34.39], [-0.65, 4.36, 34.37], [-3.91, 4.36, 32.23], [-1.7, 10.0, 32.28], [-3.98, 6.76, 32.28], [0.54, 1.2, 32.45], [-0.27, 4.1, 30.53], [-0.3, 6.39, 30.86], [-2.58, 3.66, 30.29], [1.65, 7.61, 30.32], [-1.59, 7.48, 52.34], [3.02, 6.44, 51.72], [0.98, 3.37, 51.74], [2.82, 4.35, 52.7], [-5.04, 7.63, 50.29], [-5.31, 10.08, 50.53], [-0.59, 6.68, 50.32], [-2.9, 10.67, 50.29], [2.73, 4.36, 48.36], [0.48, 3.54, 48.32], [2.72, 6.78, 48.32], [-1.68, 7.54, 48.31], [-2.8, 10.76, 46.34], [-0.63, 6.76, 46.32], [-5.06, 9.95, 46.33], [-5.05, 7.54, 46.31], [-1.72, 7.54, 44.34], [2.7, 6.75, 44.33], [0.49, 3.56, 44.33], [2.75, 4.37, 44.32], [-5.02, 7.57, 42.35], [-5.07, 9.95, 42.33], [-0.62, 6.76, 42.34], [-2.83, 10.73, 42.32], [2.73, 4.35, 40.35], [0.48, 3.56, 40.33], [2.72, 6.76, 40.33], [-1.69, 7.56, 40.32], [-2.8, 10.76, 38.35], [-0.63, 6.76, 38.33], [-5.06, 9.95, 38.34], [-5.05, 7.54, 38.32], [-1.72, 7.54, 36.35], [2.7, 6.75, 36.34], [0.49, 3.56, 36.34], [2.75, 4.37, 36.33], [-5.01, 7.54, 34.33], [-5.04, 9.92, 34.38], [-0.63, 6.77, 34.34], [-2.79, 10.7, 34.3], [2.9, 4.36, 32.33], [0.69, 3.58, 32.6], [2.72, 6.76, 32.35], [-1.71, 7.6, 32.31], [-2.83, 10.51, 30.16], [-7.38, 6.48, 30.6], [-5.26, 10.08, 30.06], [-5.24, 7.56, 30.32]], "largest_force_eV_per_A": 0.037}, "notes_on_the_results": {"warnings": ["r²SCAN inverts InGaSb₂'s bands, at least with spin–orbit coupling, so its shifts are those of its p and s levels at Γ, which were told apart once beforehand. Its edges are less sure for that."]}, "run_times": ["structure search with the learned potential PET-MAD and D3 (156 atoms): 205 s on 16 vCPUs (AMD EPYC).", "r²SCAN+rVV10 potentials and edges of a bulk crystal in our DFT code, 2 runs (4 to 8 atoms): 4 to 7 s each on 16 vCPUs (AMD EPYC).", "HSE06 band edges of a bulk crystal in our DFT code, 2 runs (4 to 8 atoms): 6 to 14 s each on 16 vCPUs (AMD EPYC).", "r²SCAN+rVV10 relaxation of a slab in our DFT code, 5 runs (60 to 156 atoms): 50 to 626 s each on 16 vCPUs (Intel Xeon).", "r²SCAN+rVV10 single point of a slab in our DFT code, 5 runs (60 to 156 atoms): 41 to 489 s each on 16 vCPUs (Intel Xeon)."]}